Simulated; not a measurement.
{"material": "Pna2₁ ZnCl₂(110) on Cm B₄C(010)", "family": "junctions of semiconductors and insulators", "design": {"substrate": "B4C", "film": "ZnCl2", "fit": 1}, "method": "One abrupt interface between two stoichiometric slabs in vacuum, at 0 K, with the film strained to the substrate. Indices are on the axes of each space group's standard setting. Each crystal was relaxed beforehand in r²SCAN+rVV10 in VASP. The learned potential PET-MAD ranked its faces and endings, and with D3 chose the arrangement, and but for magnetic metals and some other magnets set the film's thinning and inner displacements and each slab's far face, which DFT holds as they are. r²SCAN+rVV10 in our DFT code (PAW, 480 eV, dipole correction) relaxed up to 6 Å on each side of the interface, and the same atoms of each slab alone, for up to three pairs of endings. The values are those of the pair with the highest work of separation less the cost of its two cuts, which is the potential's less what the bare slabs gain in DFT. That pair's bare substrate is then looked up in a table, made once beforehand, of the slabs that this library's calculations relaxed for the same cut of that face. The lowest in the same cell and on the same k-mesh is taken, unless one on another mesh, or in a smaller cell that tiles this one, is clearly lower. Any with more paired anions is passed over. The table's slab is run as it stands, in this cell and on this k-mesh, and here it's 0.28 J/m² lower than the search's own. So the work of separation, the substrate's bare levels and the dipole are that slab's. The bare film is the search's own, and may not be its lowest. The field that carries the joined cell's band edges to the interface is still fitted with the search's own slab. Band edges are those of the unstrained bulk crystals in HSE06, plus any spin–orbit shift, lined up by the atoms' potentials in each slab's middle, and followed to the interface along any field there. The spin–orbit shifts of ZnCl₂ are from r²SCAN in VASP.", "check_against_measurements": {"summary": "The valence offsets were compared with published measurements on 103 pairs, whatever face was measured, and the conduction offsets on 40, many of them derived from measured gaps. They were 0.91 and 0.93 eV off (root mean square). Half of the valence offsets were within 0.38 eV, but 19 missed by over 1 eV, and the worst by 3.9 eV. Sorted afterwards, those with a face that is said to be made neutral by a partly filled plane, or with a warning of a field, did no better than predicting no change, and those with a gap of over 6 eV were about 1.2 eV off. The work and the dipole are unchecked. About a fifth of the library was added after this comparison: most of its magnets, ordered alloys and semimetals, every crystal of over 24 atoms, and those with Pr, Nd or a noble gas.", "properties": {"valence offset": {"bar": "missed, with a mean error in a change of 0.92 eV, against a bar of 0.35 and 1.76 for predicting no change", "least_change_taken_as_resolved": "0.95 eV"}, "conduction offset": {"bar": "missed, with a mean error in a change of 0.70 eV, against a bar of 0.35 and 1.42 for predicting no change", "least_change_taken_as_resolved": "0.95 eV"}}}, "warnings": ["B₄C is a small ordered cell, which stands for a crystal whose mixed atoms are usually disordered. Its gap and band edges may differ from a random one's by a few tenths of an eV.", "Real boron carbide's gap is much narrower than any ordered cell's.", "Nothing tests how far the two crystals would react in time, or whether this interface could be grown. Other faces, endings or oxygen contents can give very different values."], "caution": "Some of these results are doubtful; see the notes after them.", "substrate": {"formula": "B4C", "space_group": "Cm", "lattice_lengths_A": [8.747, 5.592, 5.041], "face": "(010)", "cells_in_the_ending": 1, "outer_planes_before_relaxing": "B₂, B₂ at 0.5 Å, B₄C₃ at 1.4 Å, B₂ at 2.3 Å", "on_the_relaxed_bare_face": "each element's outermost atom lies at a depth of 0.0 Å for B and 1.2 Å for C", "hse06_gap_eV": 3.78, "r2scan_rvv10_gap_without_spin_orbit_coupling_eV": 3.19, "spin_orbit_coupling_included": false, "bare_ionisation_energy_eV": 6.37, "bare_electron_affinity_eV": 2.59}, "film": {"formula": "ZnCl2", "space_group": "Pna2_1", "lattice_lengths_A": [6.367, 7.531, 6.056], "face": "(110)", "cells_in_the_ending": 1, "outer_planes_before_relaxing": "Cl, Cl at 0.8 Å, ZnCl at 1.2 Å, ZnCl at 2.0 Å", "on_the_relaxed_bare_face": "each element's outermost atom lies at a depth of 0.0 Å for Cl and 1.3 Å for Zn", "note": "The lattice lengths are the unstrained crystal's, and the bare levels the strained film's.", "hse06_gap_eV": 5.57, "r2scan_rvv10_gap_without_spin_orbit_coupling_eV": 4.61, "spin_orbit_coupling_included": true, "bare_ionisation_energy_eV": 9.01, "bare_electron_affinity_eV": 3.45}, "fit": "2 cells of ZnCl₂(110) on 3 of B₄C(010), with [1-10] along [102], in 115.9 Å² and 366 atoms; the film is strained by +0.5% and −3.5% in the plane and +1.3% along its normal", "values": {"valence_offset_eV": -2.98, "conduction_offset_eV": -1.2, "work_of_separation_J_per_m2": 0.93, "shortest_distance_across_A": 1.85, "interface_dipole_eV": -0.34, "alignment": "staggered (type II), with the lower conduction edge in ZnCl₂ and the higher valence edge in B₄C"}, "standard_errors": {}, "definitions": {"valence_offset_eV": "The film's valence edge less the substrate's.", "conduction_offset_eV": "The film's conduction edge less the substrate's.", "work_of_separation_J_per_m2": "The energy to part the interface into two relaxed slabs, with the film still strained.", "shortest_distance_across_A": "The shortest distance between an atom of the substrate and one of the film.", "interface_dipole_eV": "How far joining raises the film's levels against the substrate's, from where a common vacuum level puts them."}, "search": ["the learned potential PET-MAD, with D3's dispersion, relaxed 64 placings of 4 pairs of endings, and has a work of separation of 1.42 J/m² for this one, against its own bare slabs", "B₄C ends, before relaxing and in one cell of its face, in B₂, B₂ at 0.5 Å, B₄C₃ at 1.4 Å, B₂ at 2.3 Å", "ZnCl₂ ends, before relaxing and in one cell of its face, in Cl, Cl at 0.8 Å, ZnCl at 1.2 Å, ZnCl at 2.0 Å"], "other_endings": ["with B₄C ending in B, B₂ at 0.5 Å, B at 1.0 Å, B₄C₃ at 1.9 Å (the cut goes through a plane of B₂, and leaves it partly filled, with B), the search's own cells rank 0.39 J/m² behind in the same DFT, and that pair was taken no further", "with B₄C ending in B, B₂ at 0.5 Å, B at 1.0 Å, B₄C₃ at 1.9 Å (the cut goes through a plane of B₂, and leaves it partly filled, with B) and ZnCl₂ ending in Cl, Cl at 1.2 Å, ZnCl at 1.7 Å, ZnCl at 2.4 Å, the search's own cells rank 0.43 J/m² behind in the same DFT, and that pair was taken no further"], "bonding": "shortest distance across 1.85 Å (Cl–B, the film's atom first); contacts within 1.17 times their covalent radii and 0.7 Å of both atoms' shortest: Cl–B 4.3 per nm² at 1.85–1.96 Å, Zn–B 1.7 per nm² at 1.98–2.26 Å, Zn–C 1.7 per nm² at 2.04–2.14 Å", "structure": {"cell_A": [[5.872, 7.666, 0.0], [-9.252, 7.666, 0.0], [0.0, 0.0, 50.4]], "symbols": "B B B B B B B B C C C B B B B B B B B B B B B C C C B B B B B B B B B B B B C C C B B B B B B B B B B B B C C C B B B B B B B B B B B B C C C B B B B B B B B B B B B C C C B B B B B B B B B B B B C C C B B B B B B B B B B B B C C C B B B B B B B B B B B B C C C B B B B B B B B B B B B C C C B B B B B B B B B B B B C C C B B B B B B B B B B B B C C C B B B B B B B B B B B B C C C B B B B B B B B B B B B C C C B B B B B B B B B B B B C C C B B B B B B B B B B B B C C C B B B B B B B B B B B B C C C B B B B B B B B B B B B C C C B B B B Cl Cl Zn Cl Cl Zn Zn Cl Cl Zn Cl Cl Cl Cl Zn Cl Cl Zn Zn Cl Cl Zn Cl Cl Cl Cl Zn Cl Cl Zn Zn Cl Cl Zn Cl Cl Cl Cl Zn Cl Cl Zn Zn Cl Cl Zn Cl Cl Cl Cl Zn Cl Cl Zn Zn Cl Cl Zn Cl Cl Cl Cl Zn Cl Cl Zn Zn Cl Cl Zn Cl Cl Cl Cl Zn Cl Cl Zn Zn Cl Cl Zn Cl Cl Cl Cl Zn Cl Cl Zn Zn Cl Cl Zn Cl Cl", "substrate_atoms": 270, "positions_from_the_learned_potential_A": [[-1.21, 12.54, 6.83], [-5.67, 5.7, 6.82], [0.2, 11.83, 7.36], [-7.07, 6.41, 7.37], [-1.31, 11.43, 8.13], [-4.58, 5.27, 8.14], [-5.52, 6.82, 8.12], [-0.91, 9.14, 7.89], [-2.15, 12.97, 8.16], [0.1, 8.23, 8.25], [-1.94, 10.05, 8.24], [-7.11, 6.59, 9.08], [0.25, 11.68, 9.08], [0.87, 8.69, 9.49], [-2.68, 9.57, 9.5], [-5.61, 5.76, 9.57], [-1.25, 12.51, 9.58], [-2.69, 7.86, 10.04], [0.87, 10.39, 10.05], [-4.21, 7.67, 10.94], [-1.67, 9.08, 10.94], [-2.64, 10.59, 10.94], [-3.04, 12.98, 10.99], [-0.03, 9.17, 10.95], [-1.96, 12.05, 10.94], [-4.94, 6.26, 10.94], [0.86, 10.4, 11.84], [-2.68, 7.86, 11.85], [-1.24, 12.52, 12.3], [-5.61, 5.76, 12.31], [-2.67, 9.59, 12.36], [0.87, 8.68, 12.38], [0.26, 11.69, 12.83], [-7.12, 6.57, 12.84], [-1.28, 11.5, 13.74], [-4.61, 5.25, 13.74], [-5.58, 6.77, 13.74], [-0.95, 9.15, 13.74], [-2.13, 13.01, 13.74], [0.14, 8.22, 13.74], [-2.02, 10.1, 13.74], [-7.12, 6.57, 14.64], [0.26, 11.69, 14.65], [0.87, 8.68, 15.1], [-2.67, 9.59, 15.11], [-5.61, 5.76, 15.16], [-1.24, 12.52, 15.17], [-2.68, 7.86, 15.62], [0.86, 10.4, 15.63], [-4.21, 7.66, 16.53], [-1.68, 9.08, 16.53], [-2.64, 10.6, 16.53], [-3.06, 12.99, 16.53], [-0.03, 9.17, 16.53], [-1.97, 12.06, 16.53], [-4.95, 6.27, 16.53], [0.86, 10.4, 17.43], [-2.68, 7.86, 17.44], [-1.24, 12.52, 17.89], [-5.61, 5.76, 17.91], [-2.67, 9.59, 17.95], [0.87, 8.68, 17.97], [0.26, 11.69, 18.42], [-7.12, 6.57, 18.43], [-1.28, 11.51, 19.33], [-4.61, 5.24, 19.33], [-5.58, 6.76, 19.33], [-0.95, 9.16, 19.29], [-2.14, 13.0, 19.32], [0.14, 8.23, 19.33], [-2.02, 10.11, 19.34], [-7.12, 6.55, 20.22], [0.24, 11.68, 20.26], [0.86, 8.67, 20.69], [-2.68, 9.6, 20.71], [-5.62, 5.74, 20.77], [-1.26, 12.51, 20.79], [-2.67, 7.85, 21.16], [0.87, 10.38, 21.24], [-4.21, 7.63, 22.09], [-1.65, 9.06, 22.1], [-2.6, 10.6, 22.21], [-3.02, 13.03, 22.37], [-0.03, 9.13, 22.12], [-2.07, 12.04, 22.02], [-4.82, 6.25, 21.98], [0.9, 10.27, 23.02], [-2.62, 7.82, 22.92], [-2.64, 9.4, 23.45], [0.91, 8.6, 23.5], [3.0, 4.87, 6.83], [-4.84, 13.37, 6.82], [-4.84, 11.83, 7.36], [3.01, 6.41, 7.37], [-6.36, 11.43, 8.13], [-3.75, 12.94, 8.14], [4.56, 6.82, 8.12], [-5.95, 9.14, 7.89], [2.06, 5.3, 8.16], [-4.94, 8.23, 8.25], [-6.98, 10.05, 8.24], [2.97, 6.59, 9.08], [-4.79, 11.68, 9.08], [-4.17, 8.69, 9.49], [-7.72, 9.57, 9.5], [-4.78, 13.43, 9.57], [2.96, 4.85, 9.58], [-7.73, 7.86, 10.04], [-4.17, 10.39, 10.05], [-0.0, 0.01, 10.94], [-6.71, 9.08, 10.94], [1.57, 2.93, 10.94], [1.17, 5.32, 10.99], [-5.07, 9.17, 10.95], [2.25, 4.38, 10.94], [-4.11, 13.93, 10.94], [-4.18, 10.4, 11.84], [-7.72, 7.86, 11.85], [2.97, 4.85, 12.3], [-4.78, 13.42, 12.31], [-7.72, 9.59, 12.36], [-4.17, 8.68, 12.38], [-4.79, 11.69, 12.83], [2.97, 6.57, 12.84], [-6.32, 11.5, 13.74], [-3.78, 12.92, 13.74], [4.5, 6.77, 13.74], [-5.99, 9.15, 13.74], [2.08, 5.34, 13.74], [-4.9, 8.22, 13.74], [-7.06, 10.1, 13.74], [2.97, 6.57, 14.64], [-4.79, 11.69, 14.65], [-4.17, 8.68, 15.1], [-7.72, 9.59, 15.11], [-4.78, 13.42, 15.16], [2.97, 4.85, 15.17], [-7.72, 7.86, 15.62], [-4.18, 10.4, 15.63], [-3.38, 15.33, 16.53], [-6.72, 9.08, 16.53], [1.57, 2.94, 16.53], [1.15, 5.32, 16.53], [-5.07, 9.17, 16.53], [2.24, 4.39, 16.53], [-4.12, 13.93, 16.53], [-4.18, 10.4, 17.43], [-7.72, 7.86, 17.44], [2.97, 4.85, 17.89], [-4.78, 13.42, 17.91], [-7.72, 9.59, 17.95], [-4.17, 8.68, 17.97], [-4.79, 11.69, 18.42], [2.97, 6.57, 18.43], [2.94, 3.84, 19.33], [-3.78, 12.91, 19.33], [4.51, 6.75, 19.32], [-5.95, 9.16, 19.28], [2.08, 5.33, 19.31], [-4.89, 8.22, 19.34], [-7.03, 10.1, 19.31], [2.97, 6.56, 20.2], [-4.8, 11.69, 20.27], [-4.18, 8.71, 20.7], [-7.7, 9.58, 20.65], [-4.79, 13.42, 20.77], [2.96, 4.87, 20.77], [-7.73, 7.87, 21.18], [-4.18, 10.41, 21.28], [5.83, 7.65, 22.1], [-6.7, 9.11, 22.11], [1.62, 2.97, 22.08], [1.14, 5.32, 22.38], [-5.07, 9.14, 22.14], [2.14, 4.41, 21.99], [-4.04, 13.94, 22.01], [-4.11, 10.21, 23.09], [-7.8, 8.03, 22.88], [-7.71, 9.58, 23.52], [-4.07, 8.52, 23.57], [-2.04, 4.87, 6.83], [-0.63, 5.7, 6.82], [-0.63, 4.17, 7.36], [-2.03, 6.41, 7.37], [-2.15, 3.76, 8.13], [0.46, 5.27, 8.14], [-0.48, 6.82, 8.12], [-1.74, 1.48, 7.89], [-2.98, 5.3, 8.16], [5.14, 8.23, 8.25], [-2.77, 2.39, 8.24], [-2.07, 6.59, 9.08], [-0.58, 4.01, 9.08], [0.04, 1.02, 9.49], [2.36, 9.57, 9.5], [-0.56, 5.76, 9.57], [-2.08, 4.85, 9.58], [2.35, 7.86, 10.04], [0.04, 2.72, 10.05], [0.83, 7.67, 10.94], [3.37, 9.08, 10.94], [-3.47, 2.93, 10.94], [-3.87, 5.32, 10.99], [-0.86, 1.5, 10.95], [-2.79, 4.38, 10.94], [0.1, 6.26, 10.94], [0.03, 2.73, 11.84], [2.36, 7.86, 11.85], [-2.07, 4.85, 12.3], [-0.57, 5.76, 12.31], [2.37, 9.59, 12.36], [0.04, 1.02, 12.38], [-0.58, 4.02, 12.83], [-2.08, 6.57, 12.84], [-2.11, 3.83, 13.74], [0.43, 5.25, 13.74], [-0.54, 6.77, 13.74], [-1.78, 1.49, 13.74], [-2.96, 5.34, 13.74], [5.18, 8.22, 13.74], [-2.85, 2.44, 13.74], [-2.08, 6.57, 14.64], [-0.58, 4.02, 14.65], [0.04, 1.02, 15.1], [2.37, 9.59, 15.11], [-0.57, 5.76, 15.16], [-2.07, 4.85, 15.17], [2.36, 7.86, 15.62], [0.03, 2.73, 15.63], [0.83, 7.66, 16.53], [3.36, 9.08, 16.53], [-3.47, 2.94, 16.53], [-3.89, 5.32, 16.53], [-0.86, 1.51, 16.53], [-2.8, 4.39, 16.53], [0.09, 6.27, 16.53], [0.03, 2.73, 17.43], [2.36, 7.86, 17.44], [-2.07, 4.85, 17.89], [-0.57, 5.76, 17.91], [2.37, 9.59, 17.95], [0.04, 1.02, 17.97], [-0.58, 4.02, 18.42], [-2.08, 6.57, 18.43], [-2.11, 3.84, 19.33], [0.44, 5.25, 19.32], [-0.52, 6.76, 19.33], [4.09, 9.14, 19.26], [-2.97, 5.32, 19.32], [5.17, 8.21, 19.3], [-2.84, 2.44, 19.33], [-2.07, 6.56, 20.2], [-0.58, 4.03, 20.21], [0.03, 1.02, 20.64], [2.36, 9.6, 20.69], [-0.55, 5.74, 20.76], [-2.07, 4.85, 20.76], [2.36, 7.83, 21.15], [0.05, 2.74, 21.14], [0.82, 7.57, 22.1], [3.38, 9.1, 22.07], [-3.41, 2.96, 22.19], [-3.8, 5.32, 22.33], [-0.87, 1.5, 22.04], [-2.75, 4.39, 22.13], [0.03, 6.22, 22.19], [0.12, 2.58, 22.82], [2.35, 7.96, 22.87], [2.37, 9.45, 23.44], [0.02, 1.05, 23.49], [1.07, 9.76, 43.58], [-4.19, 7.3, 42.66], [-2.35, 8.02, 41.73], [-0.5, 6.89, 42.12], [-0.61, 12.29, 41.73], [-2.44, 13.73, 41.77], [-4.63, 5.63, 41.08], [-2.83, 4.27, 41.07], [-2.27, 9.58, 40.19], [-4.07, 10.99, 40.1], [1.18, 9.25, 39.75], [-4.58, 6.76, 39.08], [-0.95, 6.48, 38.55], [-0.73, 11.73, 37.76], [-4.74, 5.28, 37.35], [-3.03, 3.78, 37.28], [-2.81, 9.02, 36.58], [-4.56, 10.48, 36.52], [-0.95, 10.21, 36.1], [0.79, 8.74, 36.04], [-4.85, 6.33, 35.34], [-6.63, 7.74, 35.27], [-1.32, 6.03, 34.85], [-1.09, 11.27, 34.1], [-3.42, 3.32, 33.61], [-3.18, 8.54, 32.84], [-1.32, 9.76, 32.43], [0.39, 8.25, 32.36], [-5.26, 5.83, 31.66], [-7.01, 7.29, 31.6], [-3.39, 7.01, 31.18], [-1.66, 5.55, 31.12], [-1.43, 10.8, 30.42], [-3.2, 12.21, 30.34], [2.1, 10.5, 29.92], [-3.5, 7.89, 28.94], [0.12, 7.77, 28.56], [-5.49, 5.33, 27.64], [-3.72, 6.68, 27.04], [-2.27, 5.58, 25.82], [-1.75, 10.12, 26.73], [-3.42, 11.61, 26.55], [0.28, 11.17, 26.36], [2.23, 10.05, 26.52], [-4.93, 7.93, 25.08], [-7.06, 10.19, 25.26], [0.05, 7.93, 24.99], [0.07, 11.55, 24.06], [-3.56, 13.6, 43.58], [0.44, 3.47, 42.66], [2.28, 4.18, 41.73], [-5.12, 10.72, 42.12], [4.01, 8.46, 41.73], [2.19, 9.9, 41.77], [-0.01, 1.79, 41.08], [-7.46, 8.1, 41.07], [2.36, 5.74, 40.19], [0.56, 7.15, 40.1], [-3.44, 13.08, 39.75], [0.05, 2.92, 39.08], [-5.57, 10.31, 38.55], [3.89, 7.9, 37.76], [-0.12, 1.45, 37.35], [-7.66, 7.62, 37.28], [1.81, 5.19, 36.58], [0.07, 6.65, 36.52], [3.68, 6.37, 36.1], [-3.84, 12.58, 36.04], [-0.23, 2.49, 35.34], [-2.0, 3.91, 35.27], [-5.95, 9.87, 34.85], [3.54, 7.43, 34.1], [-8.04, 7.15, 33.61], [1.44, 4.7, 32.84], [3.31, 5.92, 32.43], [-4.23, 12.09, 32.36], [-0.63, 1.99, 31.66], [-2.38, 3.45, 31.6], [1.23, 3.18, 31.18], [-6.29, 9.38, 31.12], [3.2, 6.97, 30.42], [1.42, 8.38, 30.34], [-2.52, 14.34, 29.92], [1.08, 4.48, 29.36], [-4.51, 11.59, 28.52], [-0.91, 1.5, 28.32], [0.66, 3.03, 27.73], [-6.79, 9.32, 27.36], [3.15, 6.37, 26.87], [1.54, 7.91, 26.82], [5.18, 7.41, 26.97], [-2.54, 13.66, 26.17], [0.71, 4.3, 25.89], [-1.69, 5.96, 23.33], [-4.79, 11.39, 24.41], [-1.02, 0.96, 24.98]], "relaxed_positions_A": [[-1.21, 12.54, 6.83], [-5.67, 5.7, 6.82], [0.2, 11.83, 7.36], [-7.07, 6.41, 7.37], [-1.31, 11.43, 8.13], [-4.58, 5.27, 8.14], [-5.52, 6.82, 8.12], [-0.91, 9.14, 7.89], [-2.15, 12.97, 8.16], [0.1, 8.23, 8.25], [-1.94, 10.05, 8.24], [-7.11, 6.59, 9.08], [0.25, 11.68, 9.08], [0.87, 8.69, 9.49], [-2.68, 9.57, 9.5], [-5.61, 5.76, 9.57], [-1.25, 12.51, 9.58], [-2.69, 7.86, 10.04], [0.87, 10.39, 10.05], [-4.21, 7.67, 10.94], [-1.67, 9.08, 10.94], [-2.64, 10.59, 10.94], [-3.04, 12.98, 10.99], [-0.03, 9.17, 10.95], [-1.96, 12.05, 10.94], [-4.94, 6.26, 10.94], [0.86, 10.4, 11.84], [-2.68, 7.86, 11.85], [-1.24, 12.52, 12.3], [-5.61, 5.76, 12.31], [-2.67, 9.59, 12.36], [0.87, 8.68, 12.38], [0.26, 11.69, 12.83], [-7.12, 6.57, 12.84], [-1.28, 11.5, 13.74], [-4.61, 5.25, 13.74], [-5.58, 6.77, 13.74], [-0.95, 9.15, 13.74], [-2.13, 13.01, 13.74], [0.14, 8.22, 13.74], [-2.02, 10.1, 13.74], [-7.12, 6.57, 14.64], [0.26, 11.69, 14.65], [0.87, 8.68, 15.1], [-2.67, 9.59, 15.11], [-5.61, 5.76, 15.16], [-1.24, 12.52, 15.17], [-2.68, 7.86, 15.62], [0.86, 10.4, 15.63], [-4.21, 7.66, 16.53], [-1.68, 9.08, 16.53], [-2.64, 10.6, 16.53], [-3.06, 12.99, 16.53], [-0.03, 9.17, 16.53], [-1.97, 12.06, 16.53], [-4.95, 6.27, 16.53], [0.86, 10.4, 17.43], [-2.68, 7.86, 17.44], [-1.24, 12.52, 17.89], [-5.61, 5.76, 17.91], [-2.67, 9.59, 17.95], [0.87, 8.68, 17.97], [0.26, 11.69, 18.42], [-7.12, 6.57, 18.43], [-1.28, 11.51, 19.34], [-4.62, 5.25, 19.34], [-5.58, 6.77, 19.34], [-0.96, 9.16, 19.32], [-2.14, 13.01, 19.32], [0.13, 8.23, 19.33], [-2.03, 10.11, 19.34], [-7.12, 6.55, 20.21], [0.25, 11.7, 20.26], [0.87, 8.68, 20.7], [-2.67, 9.61, 20.71], [-5.62, 5.76, 20.79], [-1.26, 12.52, 20.8], [-2.67, 7.84, 21.17], [0.86, 10.4, 21.26], [-4.22, 7.58, 22.11], [-1.66, 9.09, 22.09], [-2.6, 10.64, 22.19], [-3.03, 13.05, 22.42], [-0.03, 9.13, 22.11], [-2.07, 12.07, 22.05], [-4.96, 6.26, 22.1], [0.91, 10.27, 23.03], [-2.65, 7.87, 22.94], [-2.65, 9.42, 23.46], [0.92, 8.61, 23.49], [3.0, 4.87, 6.83], [-4.84, 13.37, 6.82], [-4.84, 11.83, 7.36], [3.01, 6.41, 7.37], [-6.36, 11.43, 8.13], [-3.75, 12.94, 8.14], [4.56, 6.82, 8.12], [-5.95, 9.14, 7.89], [2.06, 5.3, 8.16], [-4.94, 8.23, 8.25], [-6.98, 10.05, 8.24], [2.97, 6.59, 9.08], [-4.79, 11.68, 9.08], [-4.17, 8.69, 9.49], [-7.72, 9.57, 9.5], [-4.78, 13.43, 9.57], [2.96, 4.85, 9.58], [-7.73, 7.86, 10.04], [-4.17, 10.39, 10.05], [-0.0, 0.01, 10.94], [-6.71, 9.08, 10.94], [1.57, 2.93, 10.94], [1.17, 5.32, 10.99], [-5.07, 9.17, 10.95], [2.25, 4.38, 10.94], [-4.11, 13.93, 10.94], [-4.18, 10.4, 11.84], [-7.72, 7.86, 11.85], [2.97, 4.85, 12.3], [-4.78, 13.42, 12.31], [-7.72, 9.59, 12.36], [-4.17, 8.68, 12.38], [-4.79, 11.69, 12.83], [2.97, 6.57, 12.84], [-6.32, 11.5, 13.74], [-3.78, 12.92, 13.74], [4.5, 6.77, 13.74], [-5.99, 9.15, 13.74], [2.08, 5.34, 13.74], [-4.9, 8.22, 13.74], [-7.06, 10.1, 13.74], [2.97, 6.57, 14.64], [-4.79, 11.69, 14.65], [-4.17, 8.68, 15.1], [-7.72, 9.59, 15.11], [-4.78, 13.42, 15.16], [2.97, 4.85, 15.17], [-7.72, 7.86, 15.62], [-4.18, 10.4, 15.63], [-3.38, 15.33, 16.53], [-6.72, 9.08, 16.53], [1.57, 2.94, 16.53], [1.15, 5.32, 16.53], [-5.07, 9.17, 16.53], [2.24, 4.39, 16.53], [-4.12, 13.93, 16.53], [-4.18, 10.4, 17.43], [-7.72, 7.86, 17.44], [2.97, 4.85, 17.89], [-4.78, 13.42, 17.91], [-7.72, 9.59, 17.95], [-4.17, 8.68, 17.97], [-4.79, 11.69, 18.42], [2.97, 6.57, 18.43], [2.94, 3.85, 19.33], [-3.78, 12.92, 19.34], [4.5, 6.76, 19.33], [-5.99, 9.16, 19.32], [2.08, 5.34, 19.31], [-4.9, 8.23, 19.35], [-7.05, 10.11, 19.31], [2.97, 6.55, 20.21], [-4.79, 11.7, 20.26], [-4.18, 8.69, 20.72], [-7.69, 9.6, 20.67], [-4.79, 13.42, 20.79], [2.96, 4.85, 20.8], [-7.72, 7.86, 21.18], [-4.2, 10.4, 21.29], [5.83, 7.6, 22.09], [-6.71, 9.09, 22.11], [1.62, 2.99, 22.1], [1.18, 5.31, 22.38], [-5.07, 9.14, 22.16], [2.2, 4.4, 22.07], [-4.11, 13.93, 22.09], [-4.11, 10.24, 23.09], [-7.78, 7.95, 22.9], [-7.7, 9.54, 23.52], [-4.09, 8.55, 23.56], [-2.04, 4.87, 6.83], [-0.63, 5.7, 6.82], [-0.63, 4.17, 7.36], [-2.03, 6.41, 7.37], [-2.15, 3.76, 8.13], [0.46, 5.27, 8.14], [-0.48, 6.82, 8.12], [-1.74, 1.48, 7.89], [-2.98, 5.3, 8.16], [5.14, 8.23, 8.25], [-2.77, 2.39, 8.24], [-2.07, 6.59, 9.08], [-0.58, 4.01, 9.08], [0.04, 1.02, 9.49], [2.36, 9.57, 9.5], [-0.56, 5.76, 9.57], [-2.08, 4.85, 9.58], [2.35, 7.86, 10.04], [0.04, 2.72, 10.05], [0.83, 7.67, 10.94], [3.37, 9.08, 10.94], [-3.47, 2.93, 10.94], [-3.87, 5.32, 10.99], [-0.86, 1.5, 10.95], [-2.79, 4.38, 10.94], [0.1, 6.26, 10.94], [0.03, 2.73, 11.84], [2.36, 7.86, 11.85], [-2.07, 4.85, 12.3], [-0.57, 5.76, 12.31], [2.37, 9.59, 12.36], [0.04, 1.02, 12.38], [-0.58, 4.02, 12.83], [-2.08, 6.57, 12.84], [-2.11, 3.83, 13.74], [0.43, 5.25, 13.74], [-0.54, 6.77, 13.74], [-1.78, 1.49, 13.74], [-2.96, 5.34, 13.74], [5.18, 8.22, 13.74], [-2.85, 2.44, 13.74], [-2.08, 6.57, 14.64], [-0.58, 4.02, 14.65], [0.04, 1.02, 15.1], [2.37, 9.59, 15.11], [-0.57, 5.76, 15.16], [-2.07, 4.85, 15.17], [2.36, 7.86, 15.62], [0.03, 2.73, 15.63], [0.83, 7.66, 16.53], [3.36, 9.08, 16.53], [-3.47, 2.94, 16.53], [-3.89, 5.32, 16.53], [-0.86, 1.51, 16.53], [-2.8, 4.39, 16.53], [0.09, 6.27, 16.53], [0.03, 2.73, 17.43], [2.36, 7.86, 17.44], [-2.07, 4.85, 17.89], [-0.57, 5.76, 17.91], [2.37, 9.59, 17.95], [0.04, 1.02, 17.97], [-0.58, 4.02, 18.42], [-2.08, 6.57, 18.43], [-2.11, 3.84, 19.33], [0.44, 5.25, 19.33], [-0.53, 6.77, 19.33], [4.08, 9.15, 19.31], [-2.97, 5.34, 19.33], [5.17, 8.22, 19.31], [-2.85, 2.44, 19.33], [-2.07, 6.56, 20.21], [-0.58, 4.04, 20.22], [0.03, 1.01, 20.65], [2.38, 9.61, 20.7], [-0.55, 5.74, 20.76], [-2.09, 4.85, 20.77], [2.37, 7.83, 21.17], [0.04, 2.74, 21.17], [0.83, 7.57, 22.11], [3.36, 9.1, 22.08], [-3.41, 2.99, 22.21], [-3.92, 5.34, 22.32], [-0.86, 1.49, 22.06], [-2.81, 4.44, 22.13], [0.06, 6.21, 22.16], [0.11, 2.59, 22.85], [2.35, 7.96, 22.9], [2.36, 9.45, 23.46], [0.03, 1.03, 23.48], [1.06, 9.73, 43.56], [-4.19, 7.27, 42.64], [-2.35, 7.98, 41.71], [-0.5, 6.85, 42.1], [-0.62, 12.25, 41.71], [-2.44, 13.7, 41.74], [-4.64, 5.59, 41.05], [-2.83, 4.23, 41.04], [-2.27, 9.54, 40.17], [-4.07, 10.95, 40.08], [1.18, 9.22, 39.72], [-4.58, 6.72, 39.06], [-0.95, 6.44, 38.53], [-0.74, 11.7, 37.74], [-4.74, 5.25, 37.33], [-3.03, 3.75, 37.26], [-2.81, 8.99, 36.56], [-4.56, 10.45, 36.5], [-0.95, 10.17, 36.08], [0.79, 8.71, 36.02], [-4.85, 6.29, 35.32], [-6.63, 7.71, 35.25], [-1.32, 6.0, 34.83], [-1.09, 11.23, 34.08], [-3.42, 3.29, 33.59], [-3.18, 8.5, 32.82], [-1.32, 9.72, 32.41], [0.39, 8.22, 32.34], [-5.26, 5.79, 31.64], [-7.01, 7.25, 31.58], [-3.4, 6.98, 31.15], [-1.66, 5.51, 31.1], [-1.43, 10.76, 30.4], [-3.21, 12.18, 30.32], [2.1, 10.47, 29.9], [-3.55, 7.9, 29.0], [0.12, 7.73, 28.57], [-5.54, 5.32, 27.69], [-3.8, 6.68, 27.06], [-2.28, 5.62, 25.95], [-1.77, 10.12, 26.81], [-3.44, 11.59, 26.45], [0.26, 11.16, 26.36], [2.21, 10.08, 26.65], [-4.92, 8.0, 25.13], [-7.03, 10.14, 25.29], [-0.01, 7.95, 25.01], [0.01, 11.53, 24.11], [-3.56, 13.56, 43.56], [0.44, 3.43, 42.64], [2.28, 4.15, 41.71], [-5.13, 10.68, 42.1], [4.01, 8.42, 41.71], [2.19, 9.86, 41.74], [-0.01, 1.76, 41.05], [-7.46, 8.06, 41.04], [2.36, 5.71, 40.17], [0.56, 7.12, 40.08], [-3.44, 13.05, 39.72], [0.05, 2.89, 39.06], [-5.58, 10.28, 38.53], [3.89, 7.86, 37.74], [-0.12, 1.42, 37.33], [-7.66, 7.58, 37.26], [1.81, 5.16, 36.56], [0.06, 6.61, 36.5], [3.68, 6.34, 36.08], [-3.84, 12.54, 36.02], [-0.23, 2.46, 35.32], [-2.0, 3.88, 35.25], [-5.95, 9.83, 34.83], [3.54, 7.4, 34.08], [-8.05, 7.12, 33.59], [1.44, 4.67, 32.82], [3.31, 5.89, 32.41], [-4.24, 12.05, 32.34], [-0.64, 1.96, 31.64], [-2.38, 3.42, 31.58], [1.23, 3.14, 31.15], [-6.29, 9.34, 31.1], [3.2, 6.93, 30.4], [1.42, 8.35, 30.32], [-2.53, 14.3, 29.9], [1.05, 4.44, 29.35], [-4.5, 11.62, 28.51], [-0.91, 1.42, 28.33], [0.6, 2.98, 27.7], [-6.78, 9.33, 27.42], [3.08, 6.35, 26.85], [1.49, 7.93, 26.74], [5.11, 7.37, 26.88], [-2.54, 13.66, 26.16], [0.67, 4.26, 25.88], [-1.64, 5.87, 23.23], [-4.83, 11.44, 24.46], [-0.99, 1.03, 25.01]], "largest_force_eV_per_A": 0.067}, "notes_on_the_results": {"warnings": ["Alone, the slab of B₄C has states deep in its gap, as a face that isn't fully reconstructed does. Its bare levels, the dipole and the work may therefore be far from a real surface's, and so may the line-up where the crystals hardly bond.", "The joined cell has next to no gap in r²SCAN, so the offsets depend on how the states there are filled.", "The joined cell has rearranged, moving an atom of Zn in ZnCl₂ by 2.4 Å, and another search could end elsewhere.", "The crystals have begun to react or mix, and the values include that. These atoms have lost at least half of their shortest bonds to their own crystal, and are bonded to the other: 2 Cl of ZnCl₂ (from Zn to B) and 1 Zn of ZnCl₂ (from Cl to C).", "Alone, the slab of B₄C has rearranged, moving an atom of B by 2.1 Å. Its bare levels are that slab's, and the work is measured against it.", "Alone, the slab of ZnCl₂ has rearranged, moving an atom of Zn by 2.8 Å. Its bare levels are that slab's, and the work is measured against it.", "The method joins the film to the table's slab again only where under 0.5 J/m² of work is left, so this joined cell is the search's own, and may not be the lowest. A lower one would have a higher work, and could have another line-up and dipole.", "The comparison with measurements had each search's own bare slabs and joined cell, so it doesn't test a work that is found this way."]}, "run_times": ["structure search with the learned potential PET-MAD and D3 (366 atoms): 2,026 s on 16 vCPUs (AMD EPYC).", "r²SCAN+rVV10 potentials and edges of a bulk crystal in our DFT code, 2 runs (12 to 15 atoms): 5 to 7 s each on 16 vCPUs (AMD EPYC).", "HSE06 band edges of a bulk crystal in our DFT code, 2 runs (12 to 15 atoms): 6 to 11 s each on 16 vCPUs (AMD EPYC).", "r²SCAN+rVV10 relaxation of a slab in our DFT code, 9 runs (96 to 366 atoms): 37 to 3,806 s each on 16 vCPUs (AMD EPYC, Intel Xeon).", "r²SCAN+rVV10 single point of a slab in our DFT code, 7 runs (96 to 366 atoms): 43 to 321 s each on 16 vCPUs (AMD EPYC, Intel Xeon).", "r²SCAN+rVV10 single point of the table's slab in our DFT code (270 atoms): 255 s on 16 vCPUs (Intel Xeon).", "HSE06 band edges of B₄C, at listed points and over the zone, in our DFT code (15 atoms): 14 s on 16 vCPUs (AMD EPYC).", "HSE06 band edges of ZnCl₂, at listed points and over the zone, in our DFT code (12 atoms): 23 s on 16 vCPUs (Intel Xeon)."]}